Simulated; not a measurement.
{"series": "Adsorption of the hydrides of group 15 on GaN(0001), with NH₂ on three in four of the top Ga atoms and NH₃ on the rest", "what_changes": "the element", "about": "These values are gathered from the members' own records, and the series may have further members that aren't given here. A pair of members is compared in the methods that have both. The methods disagree on it if two put it in opposite orders, each by more than any stated margin, and it's otherwise too close to tell if one is within that margin. Signs are counted likewise. A percentage is null where the mean size is within the margin. Agreement between methods doesn't show that they're right.", "quantities": [{"quantity": "adsorption energy, in eV", "methods_and_checks": ["Plane-wave PAW DFT, with one adsorbate in a periodic slab's cell. A learned potential proposed the poses, r²SCAN+rVV10 relaxed the best, and the other functionals took its lowest structure, which they relaxed again on metals and left as it was elsewhere, so another form may be lower in them. Each value is for the lowest structure found in which the adsorbate stays whole, counted from the clean slab and the free adsorbate, and is negative for binding. A member that reacted in every start, or in effect in its lowest structure, is missing. Reactions weren't searched for and no barrier was calculated, so a member with no remark on a lower product may be only metastable too. Members can also differ in their cell, as each one's coverage shows, and unlike surfaces in their slab's thickness and in how fully they're ended."], "members": [{"member": "NH3", "note": "1.0 per nm²; no bond to the surface; its class is unchecked against measurements", "r²SCAN+rVV10": -0.29, "rev-vdW-DF2": -0.25, "RPBE-D3": -0.22, "HSE06-D3": -0.28, "ωB97M-V": -0.29}, {"member": "PH3", "note": "1.0 per nm²; no bond to the surface; its class is unchecked against measurements", "r²SCAN+rVV10": -0.23, "rev-vdW-DF2": -0.2, "RPBE-D3": -0.21, "HSE06-D3": -0.26, "ωB97M-V": -0.24}, {"member": "AsH3", "note": "1.0 per nm²; no bond to the surface; its class is unchecked against measurements", "r²SCAN+rVV10": -0.22, "rev-vdW-DF2": -0.19, "RPBE-D3": -0.22, "HSE06-D3": -0.28, "ωB97M-V": -0.24}], "agreement": {"margin": 0.05, "all methods": {"on_each_member's_sign": {"agree": 3, "disagree": 0}, "on_each_pair's_order": {"agree": 0, "disagree": 0, "too_close_to_tell": 3}}, "rev-vdW-DF2 against r²SCAN+rVV10": {"on_each_member's_sign": {"agree": 3, "disagree": 0}, "on_each_pair's_order": {"agree": 1, "disagree": 0, "too_close_to_tell": 2}, "mean_difference": 0.0333, "mean_absolute_difference_as_percent_of_the_mean_size": 13.5, "mean_absolute_difference_in_changes_between_members_as_percent_of_their_mean_size": null}, "RPBE-D3 against r²SCAN+rVV10": {"on_each_member's_sign": {"agree": 3, "disagree": 0}, "on_each_pair's_order": {"agree": 0, "disagree": 0, "too_close_to_tell": 3}, "mean_difference": 0.03, "mean_absolute_difference_as_percent_of_the_mean_size": 12.2, "mean_absolute_difference_in_changes_between_members_as_percent_of_their_mean_size": null}, "HSE06-D3 against r²SCAN+rVV10": {"on_each_member's_sign": {"agree": 3, "disagree": 0}, "on_each_pair's_order": {"agree": 0, "disagree": 0, "too_close_to_tell": 3}, "mean_difference": -0.0267, "mean_absolute_difference_as_percent_of_the_mean_size": 13.5, "mean_absolute_difference_in_changes_between_members_as_percent_of_their_mean_size": null}, "ωB97M-V against r²SCAN+rVV10": {"on_each_member's_sign": {"agree": 3, "disagree": 0}, "on_each_pair's_order": {"agree": 0, "disagree": 0, "too_close_to_tell": 3}, "mean_difference": -0.01, "mean_absolute_difference_as_percent_of_the_mean_size": 4.1, "mean_absolute_difference_in_changes_between_members_as_percent_of_their_mean_size": null}}}]}